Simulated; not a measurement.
{"series": "Diffusion of Co along grain boundaries of Rh (fcc)", "what_changes": "the boundary", "about": "These values are gathered from the members' own records, and the series may have further members that aren't given here. A pair of members is compared in the methods that have both. The methods disagree on it if two put it in opposite orders, each by more than any stated margin, and it's otherwise too close to tell if one is within that margin. Signs are counted likewise. A percentage is null where the mean size is within the margin. Agreement between methods doesn't show that they're right.", "quantities": [{"quantity": "activation energy in the easiest direction, in eV", "methods_and_checks": ["r²SCAN forms and saddles in the DFT code, from a learned potential's search, with the other methods as single points on those structures, scaled to their own lattices. They're at 0 K, with one defect in a small periodic cell. Each activation energy counts from the lowest state in its own cell, so a boundary that binds the mover can have a higher one than the crystal and still carry more. H, B, C, N and O were made to travel only as interstitials. This sort missed its lab check, of activation energies in metals. Differences between guests in one metal were off by 0.41 eV, or 148% of their measured size. Differences between metals' self-diffusion were off by 0.50 eV, or 54% of their measured size. Most guests' measurements are of the triple product, which includes segregation, and were compared with the route's top over the guest in the perfect crystal. The median of three of our higher-energy boundaries stood for a polycrystal. Each was taken in its easiest direction, though a real polycrystal needs the harder ones too."], "members": [{"member": "Σ3 (111)[1-10] symmetric tilt boundary", "r²SCAN": 3.19, "PBEsol": 3.55, "RPBE": 2.99}, {"member": "Σ11 (113)[1-10] symmetric tilt boundary", "r²SCAN": 2.44, "PBEsol": 2.78, "RPBE": 2.3}, {"member": "Σ3 (112)[1-10] symmetric tilt boundary", "r²SCAN": 2.46, "PBEsol": 2.63, "RPBE": 2.25}, {"member": "Σ9 (221)[1-10] symmetric tilt boundary", "r²SCAN": 1.76, "PBEsol": 1.93, "RPBE": 1.67}, {"member": "Σ5 (001) twist boundary", "r²SCAN": 1.8, "PBEsol": 2.0, "RPBE": 1.68}, {"member": "Σ9 (114)[1-10] symmetric tilt boundary", "r²SCAN": 2.39, "PBEsol": 2.58, "RPBE": 2.18}, {"member": "Σ7 (321)[-111] symmetric tilt boundary", "r²SCAN": 1.93, "PBEsol": 2.31, "RPBE": 1.89}, {"member": "Σ5 (210)[001] symmetric tilt boundary", "r²SCAN": 1.62, "PBEsol": 1.73, "RPBE": 1.49}, {"member": "Σ5 (310)[001] symmetric tilt boundary", "r²SCAN": 1.34, "PBEsol": 1.45, "RPBE": 1.23}], "agreement": {"margin": 0.05, "PBEsol against r²SCAN": {"on_each_member's_sign": {"agree": 9, "disagree": 0}, "on_each_pair's_order": {"agree": 32, "disagree": 0, "too_close_to_tell": 4}, "mean_difference": 0.226, "mean_absolute_difference_as_percent_of_the_mean_size": 10.7, "mean_absolute_difference_in_changes_between_members_as_percent_of_their_mean_size": 18.5}, "RPBE against r²SCAN": {"on_each_member's_sign": {"agree": 9, "disagree": 0}, "on_each_pair's_order": {"agree": 33, "disagree": 0, "too_close_to_tell": 3}, "mean_difference": -0.139, "mean_absolute_difference_as_percent_of_the_mean_size": 6.6, "mean_absolute_difference_in_changes_between_members_as_percent_of_their_mean_size": 10.4}}}, {"quantity": "segregation energy of the lowest state, in eV (negative where it's bound)", "methods_and_checks": ["r²SCAN forms and saddles in the DFT code, from a learned potential's search, with the other methods as single points on those structures, scaled to their own lattices. They're at 0 K, with one defect in a small periodic cell. Each activation energy counts from the lowest state in its own cell, so a boundary that binds the mover can have a higher one than the crystal and still carry more. H, B, C, N and O were made to travel only as interstitials. This sort missed its lab check, of activation energies in metals. Differences between guests in one metal were off by 0.41 eV, or 148% of their measured size. Differences between metals' self-diffusion were off by 0.50 eV, or 54% of their measured size. Most guests' measurements are of the triple product, which includes segregation, and were compared with the route's top over the guest in the perfect crystal. The median of three of our higher-energy boundaries stood for a polycrystal. Each was taken in its easiest direction, though a real polycrystal needs the harder ones too."], "members": [{"member": "Σ3 (111)[1-10] symmetric tilt boundary", "r²SCAN": -0.06, "PBEsol": -0.07, "RPBE": -0.07}, {"member": "Σ11 (113)[1-10] symmetric tilt boundary", "r²SCAN": -0.09, "PBEsol": -0.09, "RPBE": -0.08}, {"member": "Σ3 (112)[1-10] symmetric tilt boundary", "r²SCAN": -0.12, "PBEsol": -0.15, "RPBE": -0.11}, {"member": "Σ9 (221)[1-10] symmetric tilt boundary", "r²SCAN": -0.09, "PBEsol": -0.17, "RPBE": -0.11}, {"member": "Σ5 (001) twist boundary", "r²SCAN": -0.14, "PBEsol": -0.14, "RPBE": -0.11}, {"member": "Σ9 (114)[1-10] symmetric tilt boundary", "r²SCAN": -0.18, "PBEsol": -0.19, "RPBE": -0.15}, {"member": "Σ7 (321)[-111] symmetric tilt boundary", "r²SCAN": -0.21, "PBEsol": -0.33, "RPBE": -0.23}, {"member": "Σ5 (210)[001] symmetric tilt boundary", "r²SCAN": -0.25, "PBEsol": -0.27, "RPBE": -0.21}, {"member": "Σ5 (310)[001] symmetric tilt boundary", "r²SCAN": -0.12, "PBEsol": -0.19, "RPBE": -0.13}], "agreement": {"margin": 0.05, "PBEsol against r²SCAN": {"on_each_member's_sign": {"agree": 9, "disagree": 0}, "on_each_pair's_order": {"agree": 18, "disagree": 0, "too_close_to_tell": 18}, "mean_difference": -0.0378, "mean_absolute_difference_as_percent_of_the_mean_size": 27.0, "mean_absolute_difference_in_changes_between_members_as_percent_of_their_mean_size": 65.2}, "RPBE against r²SCAN": {"on_each_member's_sign": {"agree": 9, "disagree": 0}, "on_each_pair's_order": {"agree": 16, "disagree": 0, "too_close_to_tell": 20}, "mean_difference": 0.00667, "mean_absolute_difference_as_percent_of_the_mean_size": 14.3, "mean_absolute_difference_in_changes_between_members_as_percent_of_their_mean_size": 37.1}}}, {"quantity": "activation energy in the easiest direction less the perfect crystal's, in eV", "methods_and_checks": ["r²SCAN forms and saddles in the DFT code, from a learned potential's search, with the other methods as single points on those structures, scaled to their own lattices. They're at 0 K, with one defect in a small periodic cell. Each activation energy counts from the lowest state in its own cell, so a boundary that binds the mover can have a higher one than the crystal and still carry more. H, B, C, N and O were made to travel only as interstitials. This sort missed its lab check, of activation energies in metals. Differences between guests in one metal were off by 0.41 eV, or 148% of their measured size. Differences between metals' self-diffusion were off by 0.50 eV, or 54% of their measured size. Most guests' measurements are of the triple product, which includes segregation, and were compared with the route's top over the guest in the perfect crystal. The median of three of our higher-energy boundaries stood for a polycrystal. Each was taken in its easiest direction, though a real polycrystal needs the harder ones too."], "members": [{"member": "Σ3 (111)[1-10] symmetric tilt boundary", "r²SCAN": -0.25, "PBEsol": -0.24, "RPBE": -0.22}, {"member": "Σ11 (113)[1-10] symmetric tilt boundary", "r²SCAN": -1.01, "PBEsol": -1.01, "RPBE": -0.91}, {"member": "Σ3 (112)[1-10] symmetric tilt boundary", "r²SCAN": -0.98, "PBEsol": -1.16, "RPBE": -0.96}, {"member": "Σ9 (221)[1-10] symmetric tilt boundary", "r²SCAN": -1.68, "PBEsol": -1.85, "RPBE": -1.54}, {"member": "Σ5 (001) twist boundary", "r²SCAN": -1.64, "PBEsol": -1.78, "RPBE": -1.53}, {"member": "Σ9 (114)[1-10] symmetric tilt boundary", "r²SCAN": -1.05, "PBEsol": -1.21, "RPBE": -1.03}, {"member": "Σ7 (321)[-111] symmetric tilt boundary", "r²SCAN": -1.51, "PBEsol": -1.48, "RPBE": -1.32}, {"member": "Σ5 (210)[001] symmetric tilt boundary", "r²SCAN": -1.82, "PBEsol": -2.06, "RPBE": -1.72}, {"member": "Σ5 (310)[001] symmetric tilt boundary", "r²SCAN": -2.1, "PBEsol": -2.34, "RPBE": -1.98}], "agreement": {"margin": 0.05, "PBEsol against r²SCAN": {"on_each_member's_sign": {"agree": 9, "disagree": 0}, "on_each_pair's_order": {"agree": 32, "disagree": 0, "too_close_to_tell": 4}, "mean_difference": -0.121, "mean_absolute_difference_as_percent_of_the_mean_size": 9.7, "mean_absolute_difference_in_changes_between_members_as_percent_of_their_mean_size": 18.7}, "RPBE against r²SCAN": {"on_each_member's_sign": {"agree": 9, "disagree": 0}, "on_each_pair's_order": {"agree": 33, "disagree": 0, "too_close_to_tell": 3}, "mean_difference": 0.0922, "mean_absolute_difference_as_percent_of_the_mean_size": 6.9, "mean_absolute_difference_in_changes_between_members_as_percent_of_their_mean_size": 10.4}}}, {"quantity": "activation energy of that mover's dilute flux in the easiest direction less the perfect crystal's, in eV (with the segregation energy counted)", "methods_and_checks": ["r²SCAN forms and saddles in the DFT code, from a learned potential's search, with the other methods as single points on those structures, scaled to their own lattices. They're at 0 K, with one defect in a small periodic cell. Each activation energy counts from the lowest state in its own cell, so a boundary that binds the mover can have a higher one than the crystal and still carry more. H, B, C, N and O were made to travel only as interstitials. This sort missed its lab check, of activation energies in metals. Differences between guests in one metal were off by 0.41 eV, or 148% of their measured size. Differences between metals' self-diffusion were off by 0.50 eV, or 54% of their measured size. Most guests' measurements are of the triple product, which includes segregation, and were compared with the route's top over the guest in the perfect crystal. The median of three of our higher-energy boundaries stood for a polycrystal. Each was taken in its easiest direction, though a real polycrystal needs the harder ones too."], "members": [{"member": "Σ3 (111)[1-10] symmetric tilt boundary", "r²SCAN": -0.31, "PBEsol": -0.31, "RPBE": -0.29}, {"member": "Σ11 (113)[1-10] symmetric tilt boundary", "r²SCAN": -1.09, "PBEsol": -1.1, "RPBE": -0.98}, {"member": "Σ3 (112)[1-10] symmetric tilt boundary", "r²SCAN": -1.1, "PBEsol": -1.31, "RPBE": -1.07}, {"member": "Σ9 (221)[1-10] symmetric tilt boundary", "r²SCAN": -1.77, "PBEsol": -2.03, "RPBE": -1.65}, {"member": "Σ5 (001) twist boundary", "r²SCAN": -1.78, "PBEsol": -1.92, "RPBE": -1.64}, {"member": "Σ9 (114)[1-10] symmetric tilt boundary", "r²SCAN": -1.23, "PBEsol": -1.4, "RPBE": -1.18}, {"member": "Σ7 (321)[-111] symmetric tilt boundary", "r²SCAN": -1.72, "PBEsol": -1.81, "RPBE": -1.55}, {"member": "Σ5 (210)[001] symmetric tilt boundary", "r²SCAN": -2.07, "PBEsol": -2.33, "RPBE": -1.93}, {"member": "Σ5 (310)[001] symmetric tilt boundary", "r²SCAN": -2.23, "PBEsol": -2.53, "RPBE": -2.11}], "agreement": {"margin": 0.05, "PBEsol against r²SCAN": {"on_each_member's_sign": {"agree": 9, "disagree": 0}, "on_each_pair's_order": {"agree": 33, "disagree": 0, "too_close_to_tell": 3}, "mean_difference": -0.16, "mean_absolute_difference_as_percent_of_the_mean_size": 10.8, "mean_absolute_difference_in_changes_between_members_as_percent_of_their_mean_size": 18.8}, "RPBE against r²SCAN": {"on_each_member's_sign": {"agree": 9, "disagree": 0}, "on_each_pair's_order": {"agree": 33, "disagree": 0, "too_close_to_tell": 3}, "mean_difference": 0.1, "mean_absolute_difference_as_percent_of_the_mean_size": 6.8, "mean_absolute_difference_in_changes_between_members_as_percent_of_their_mean_size": 8.9}}}]}